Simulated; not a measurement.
{"property": "local vibrational modes of a defect", "host": "In₀.₅Ga₀.₅As, with In and Ga in alternate (001) planes (the real alloy is mostly random)", "formula": "InGaAs2", "defect": "Si on a site of In paired with a vacancy of In", "symbol": "Si_In–v_In", "charge": "-1", "space_group_of_the_host": "P-4m2", "series": ["Local modes of Si on a site of In paired with another defect, in In₀.₅Ga₀.₅As, with In and Ga in alternate (001) planes (the real alloy is mostly random)", "Local modes of Si_In–v_In in In₀.₅Ga₀.₅As, with In and Ga in alternate (001) planes (the real alloy is mostly random), by charge", "Local modes of Si_In–v_In(-1) across hosts"], "method": "Every value is calculated by DFT, and not measured, in the plane-wave PAW program VASP 6.6.1, and is in the meta-GGA r²SCAN unless it's under another method's name. The cell has 64 sites, on the lattice of r²SCAN in our DFT code, with a shifted 2×2×2 k-mesh, a cutoff of 500 eV and the PAW files As_GW, Ga_d_GW, In_d and Si. Its charge has a uniform background, and its forces no correction for that. Each run began with a rough one in PBEsol, from neutral atoms, whose mismatch in charge can set off a BRMIX warning there. The form and spin that it starts from were the lowest at this charge in HSE06, in a search of many sites, shapes and spins in our DFT code, on an earlier build, in which this charge is stable for some Fermi levels. That leaves out states whose carrier spreads into the host's bands. Such a search misses a lower form in about 4% of cases. r²SCAN relaxed that start, and moved the light atom (Si#1) by ±0.02 Å along three axes. The other force constants began as the perfect supercell's in r²SCAN, with guessed springs for new bonds. Those that a local mode needs were then calculated, by further moves along it, until at least 95% of it lay along calculated moves. That analysis is by our own code. To compare methods, r²SCAN, the screened hybrid HSE06 and the GGAs PBEsol and RPBE were each set to relax the defect in a cell of 64 sites with one k-point, and to move it there along the highest of those modes, up to three (only the highest of a degenerate set), allowing for a small change in their shape. All keep that one lattice. Each method's own would change its values. There is no dispersion term, spin–orbit coupling, temperature or zero-point expansion of the lattice.", "lab_check": "For modes of heavier atoms, r²SCAN passed a check against 45 measured lines in semiconductors, with none in an oxide. It found no mode for one. Its harmonic values of the rest were 2.0% off on average and 9% at worst, and its changes between defects in one host were 8% off, with the right sign in 269 of the 270 that were over 3%. HSE06 was about 2% off, and PBEsol and RPBE 3 to 4% too low. Over both H and heavier atoms, 45 isotope shifts were 4.6% off. Most of the measured lines were read in abstracts, reviews and tables, and no mode in a gap of the host's bands was among them.", "known_error": "No larger cell was tried in this host. In silicon, a cell of this size with this k-mesh mostly gave wavenumbers up to 3% lower than one of 216 sites, and another structure for H beside Pt or Ag. Harder PAW files at 950 eV changed 115 defects' modes by 0.5% on average and 7% at most. Moving every atom changed three defects' by at most 0.2%. A mode near a band's edge can count as local in one cell and not in another, and one can be missed if it's weakly localised, above all in a gap, or if it lies mostly on a displaced neighbour. Under 1,000 cm⁻¹ HSE06's values, which come from its forces, are now and then rough. ", "definitions": "A local mode here lies outside the perfect crystal's phonon bands (over 1% above their top, or in a gap and 2.5% clear of them), and has at least 30% of its kinetic energy on the light atoms and their neighbours. The defect's other atoms may have modes of their own, which are given apart, and only where they were calculated and lie over 2% above the bands. The point group is that of the atoms within about 3 Å of the defect, to 0.05 Å. Modes that it makes degenerate are given as one, at their mean, since the cell's shape and its k-points can split them, and can lower the point group too. Wavenumbers are harmonic unless they're called anharmonic, and are for each element's commonest isotope. Whether a mode shows in infrared absorption or Raman scattering isn't calculated. A light atom's force constants and own wavenumbers are with every other atom held, along its three principal axes, and aren't lines of a spectrum. Its quartiles are those of the wavenumbers among which its kinetic energy along that axis is shared once all atoms move. Inside the host's bands these are rough, since they rest mostly on the perfect crystal's force constants, and are no sharp lines. A small v is a vacancy.", "notes": ["The perfect host's force constants were partly calculated with the PAW file In_d_GW in place of In_d.", "In r²SCAN an empty level lies only 0.12 eV above a filled one of the same spin, which can soften its modes too much."], "structure_in_r²SCAN": {"shape": "One Si lies on a 4-fold site of In, with 4 As at 2.40 to 2.44 Å. A 4-fold site of In is empty, 4.11 Å from the Si.", "point_group": "Cs", "atoms_Å": {"Si#1": "0.000 0.000 0.000", "As#2": "-0.001 -2.079 1.192", "As#3": "0.000 1.989 1.399", "As#4": "-1.910 0.030 -1.517", "As#5": "1.910 0.029 -1.517"}, "largest_force_left_eV/Å": 0.006}, "electrons_in_r²SCAN": {"net_spin_μB": 1, "least_gap_within_one_spin_at_the_k_point_eV": 0.12, "energies_of_other_net_spins_above_it_unrelaxed_with_64_sites_and_one_k_point_eV": {"3 μB": 1.24}}, "top_of_the_host's_phonon_bands_in_r²SCAN": "267 cm⁻¹, from the force constants of a perfect cell of 216 sites. Those lack the long-range field of the longest longitudinal optical waves, which may lie higher, or in a gap. Without that field a gap among the optical bands can also close, and a mode in it then isn't listed.", "local_modes": [{"r²SCAN_wavenumber_cm⁻¹": 362, "degeneracy": 1, "lies": "36% above the host's phonon bands", "shares_of_its_kinetic_energy": {"Si#1": 0.83, "As#2": 0.1, "As#3": 0.04}, "moves_for_a_longest_of_1": {"Si#1": "0.00 0.99 -0.13", "As#2": "0.00 -0.19 0.09", "As#3": "0.00 -0.13 -0.05", "As#4": "0.01 -0.06 0.02", "As#5": "-0.01 -0.06 0.02"}, "changes_of_bonds_with_those_moves": {"Si#1–As#2": 1.13, "Si#1–As#3": -0.87, "Si#1–As#4": -0.12, "Si#1–As#5": -0.11}, "direction_of_Si#1's_move": "82° from the c axis", "isotopes_in_r²SCAN": [{"change": "³⁰Si in place of ²⁸Si at Si#1", "wavenumber_cm⁻¹": 352, "shift_cm⁻¹": -10.1}], "by_method_with_64_sites_and_one_k_point_cm⁻¹": {"r²SCAN": 357, "HSE06": 370, "PBEsol": 343, "RPBE": 352}, "methods'_range_as_%_of_their_mean": 7.5}, {"r²SCAN_wavenumber_cm⁻¹": 339, "degeneracy": 1, "lies": "27% above the host's phonon bands", "shares_of_its_kinetic_energy": {"Si#1": 0.83, "As#3": 0.06, "As#5": 0.05, "As#4": 0.04}, "moves_for_a_longest_of_1": {"Si#1": "0.01 -0.13 -0.99", "As#2": "0.00 -0.05 0.06", "As#3": "0.00 0.11 0.11", "As#4": "0.08 0.00 0.12", "As#5": "-0.08 0.00 0.12"}, "changes_of_bonds_with_those_moves": {"Si#1–As#2": 0.45, "Si#1–As#3": 0.83, "Si#1–As#4": -0.74, "Si#1–As#5": -0.76}, "direction_of_Si#1's_move": "8° from the c axis", "isotopes_in_r²SCAN": [{"change": "³⁰Si in place of ²⁸Si at Si#1", "wavenumber_cm⁻¹": 330, "shift_cm⁻¹": -9.5}], "by_method_with_64_sites_and_one_k_point_cm⁻¹": {"r²SCAN": 342, "HSE06": 348, "PBEsol": 326, "RPBE": 337}, "methods'_range_as_%_of_their_mean": 6.5}, {"r²SCAN_wavenumber_cm⁻¹": 335, "degeneracy": 1, "lies": "25% above the host's phonon bands", "shares_of_its_kinetic_energy": {"Si#1": 0.81, "As#4": 0.07, "As#5": 0.07}, "moves_for_a_longest_of_1": {"Si#1": "1.00 0.00 0.01", "As#2": "-0.07 0.00 0.00", "As#3": "-0.06 0.00 0.00", "As#4": "-0.16 0.01 -0.08", "As#5": "-0.16 0.00 0.08"}, "changes_of_bonds_with_those_moves": {"Si#1–As#4": 0.97, "Si#1–As#5": -0.95}, "direction_of_Si#1's_move": "90° from the c axis", "isotopes_in_r²SCAN": [{"change": "³⁰Si in place of ²⁸Si at Si#1", "wavenumber_cm⁻¹": 326, "shift_cm⁻¹": -9.2}], "by_method_with_64_sites_and_one_k_point_cm⁻¹": {"r²SCAN": 347, "HSE06": 351, "PBEsol": 339, "RPBE": 342}, "methods'_range_as_%_of_their_mean": 3.6}], "light_atoms_in_r²SCAN": [{"atom": "Si#1", "neighbours_Å": {"As#2": 2.397, "As#3": 2.432, "As#4": 2.439, "As#5": 2.439}, "principal_axes": [{"axis": "0.00 0.99 -0.15", "force_constant_eV/Å²": 11.4, "own_wavenumber_cm⁻¹": 333, "quartiles_cm⁻¹": [360, 360, 360]}, {"axis": "0.00 -0.15 -0.99", "force_constant_eV/Å²": 10.1, "own_wavenumber_cm⁻¹": 313, "quartiles_cm⁻¹": [340, 340, 340]}, {"axis": "1.00 0.00 0.00", "force_constant_eV/Å²": 9.78, "own_wavenumber_cm⁻¹": 308, "quartiles_cm⁻¹": [340, 340, 340]}]}], "bonds_by_method_with_64_sites_and_one_k_point_Å": {"mean from Si#1 to As#2, As#3, As#4 and As#5": {"r²SCAN": 2.432, "HSE06": 2.429, "PBEsol": 2.444, "RPBE": 2.435}}, "host_crystal": {"primitive_cell_Å": ["4.1530 0.0000 0.0000", "0.0000 4.1530 0.0000", "0.0000 0.0000 5.9224"], "supercell_matrices": {"64 sites": [[2, -2, 0], [2, 2, 0], [0, 0, 2]]}}, "run_times": ["r²SCAN relaxation, force constants and local modes, in VASP, in the small cell, on a 2×2×2 k-mesh (63 atoms): 5,699 s on 32 vCPUs (Intel Xeon).", "r²SCAN relaxation and displacements, in VASP, in the small cell (63 atoms): 1,018 s on 32 vCPUs (AMD EPYC).", "HSE06 relaxation and displacements, in VASP, in the small cell (63 atoms): 4,096 s on 32 vCPUs (AMD EPYC).", "PBEsol relaxation and displacements, in VASP, in the small cell (63 atoms): 922 s on 32 vCPUs (AMD EPYC).", "RPBE relaxation and displacements, in VASP, in the small cell (63 atoms): 670 s on 32 vCPUs (AMD EPYC).", "r²SCAN single point at another spin, in VASP, in the small cell (63 atoms): 95 s on 32 vCPUs (AMD EPYC)."]}